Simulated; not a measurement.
{"formula": "RhSb2O6", "space_group": "P4_2/mnm", "property": "Bader charges", "method": {"name": "r²SCAN, with Bader's analysis of the density", "program": "our DFT code", "known_error": "In our tests on over 100 crystals, our DFT code's and VASP's mean charges of an element differed by 0.01 e in the median, and by about 0.3 e at most, in perchlorates, where our DFT code's match a calculation with all the electrons."}, "notes": ["A Bader charge is not an oxidation state: in a salt it's usually smaller, and in an alloy it also counts how the atoms share the space.", "Our own script averages the atoms' charges, and gives any maximum of the density on a bond between two like atoms of a non-metal or metalloid to those atoms.", "Electrons between the atoms, as in an electride, count as an atom's unless the density has a maximum there.", "The values leave out spin–orbit coupling."], "values": {"mean_charges_e": {"Rh": 1.39, "Sb": 2.83, "O": -1.17}, "mean_basin_volumes_Å3": {"Rh": 12.4, "Sb": 10.3, "O": 12.3}}, "structure": {"cell": {"a": 4.735, "c": 9.537}, "sites": [["Rh", "2a", 0, 0, 0], ["Sb", "4e", 0, 0, 0.3334], ["O", "4f", 0.3078, 0.3078, 0], ["O", "8j", 0.3068, 0.3068, 0.332]], "relaxed_in": "r²SCAN", "starting_structure": "a guess, made by putting other elements into another crystal's structure, and relaxing or resizing it with learned potentials"}, "ground_state": {"method": "r²SCAN", "program": "our DFT code", "energy_above_hull_meV_per_atom": 85, "magnetic_order": "none"}, "run_times": {"this_property": ["Our DFT code, r²SCAN single point with Bader charges (18 atoms, 432 k-points): 38 s on 4 vCPUs (AMD EPYC)."]}}